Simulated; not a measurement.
{"formula": "Ni2GeP", "space_group": "Pnma", "property": "plasma frequency and Fermi velocity", "method": {"name": "r²SCAN", "program": "The DFT code and BoltzTraP2 26.3.1", "known_error": "In our tests on 28 metals, its plasma frequencies missed the measured ones by 13% in the median and were mostly too high, most of all in the magnets Fe and FeSn, at 1.7 and 2.6 times the measured."}, "notes": ["BoltzTraP2 interpolated the bands from 1195 irreducible k-points. The sums over the Fermi surface are at 300 K, without spin–orbit coupling. The plasma frequency is Drude's, unscreened. All electrons are taken to have one mean free path λ, which isn't calculated. Correlations that make electrons heavier are left out."], "values": {"plasma_frequency_eV": 4.53, "rms_fermi_velocity_1e5_m_per_s": 5.89, "resistivity_times_mean_free_path_1e-16_ohm_m2": 14.7, "lowest_plasma_frequency_eV": 3.35, "highest_plasma_frequency_eV": 5.94, "resistivity_times_mean_free_path_along_best_axis_1e-16_ohm_m2": 9.38, "resistivity_times_mean_free_path_along_worst_axis_1e-16_ohm_m2": 22.9}, "structure": {"cell": {"a": 12.365, "b": 3.419, "c": 4.918}, "sites": [["Ni", "4c", 0.0891, 0.25, 0.0092], ["Ni", "4c", 0.1251, 0.25, 0.5075], ["Ge", "4c", 0.2926, 0.25, 0.2857], ["P", "4c", 0.4575, 0.25, 0.79]], "relaxed_in": "r²SCAN", "starting_structure": "a guess, made by putting other elements into another crystal's structure, and relaxing or resizing it with learned potentials"}, "ground_state": {"method": "r²SCAN", "program": "dft", "energy_above_hull_meV_per_atom": 12, "magnetic_order": "none"}, "notes_on_the_results": {"notes": ["The plasma frequency is 5.94 eV along b, 3.88 along a and 3.35 along c, with a root mean square of 4.53. On their own k-mesh, these sums have 0.29 states per eV and atom at the Fermi level.", "The resistivity times λ is 9.38 × 10⁻¹⁶ Ω m² along b, 18.7 along a and 22.9 along c, with a harmonic mean of 14.7."]}, "run_times": {"this_property": ["r²SCAN single point with band energies, 8 runs (16 atoms, 216 k-points): from 20 s (bands at 78 k-points) to 59 s (bands at 320 k-points) on 16 vCPUs (Intel Xeon), summing to 5.0 min.", "BoltzTraP2, band interpolation and Boltzmann transport, 4 runs (16 atoms, 10 bands): from 7 s (78 irreducible k-points) to 16 s (1,195 irreducible k-points) on 4 vCPUs (AMD EPYC), summing to 40 s.", "Together these used 83 vCPU-minutes."]}}